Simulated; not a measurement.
{"formula": "Sc10RuPd3", "space_group": "P6_3/mmc", "property": "magnetic ground state among collinear orders", "method": {"name": "r²SCAN", "program": "dft", "known_error": "On metals with no moment on V to Ni or in an f shell in our tests, it told rightly whether a magnet has a net moment or is an antiferromagnet in 4 of 7, gave moments to 7 of 18 that have no magnetic order, and made weak magnets' moments several times too large. Its competing phases and elements may have used any of our builds. Put on one zero, their energies agreed within 0.13 meV per atom in nine of ten, but about one magnetic run in fifty ended in another state."}, "notes": ["The moments are spins alone, and a site's is that within a sphere whose radius is about 0.4 of its atom's shortest bond.", "A label such as Sc1 counts that element's sites, in the structure's order."], "caution": "Some of these results are doubtful; see the notes after them.", "values": {"magnetic_order": "ferromagnetic", "kind_of_order_is_decided_in_this_method": true, "net_moment_μB_per_formula_unit": 0.88, "magnetisation_T": 0.036, "site_moments_μB": {"Sc1": 0.09, "Sc3": 0.05}, "spin_polarisation_at_fermi_level_percent": -13, "list_of_orders": [{"order": "parallel spins", "energy_meV_per_magnetic_atom": 0}, {"order": "no moments", "energy_meV_per_magnetic_atom": 5.8}]}, "structure": {"cell": {"a": 8.682, "c": 8.822}, "sites": [["Sc", "2a", 0, 0, 0], ["Sc", "6h", 0.5414, 0.0828, 0.25], ["Sc", "12k", 0.2061, 0.4122, 0.0563], ["Ru", "2c", "1/3", "2/3", 0.25], ["Pd", "6h", 0.8814, 0.7628, 0.25]], "relaxed_in": "r²SCAN", "starting_structure": "a guess, made by putting other elements into another crystal's structure, and relaxing or resizing it with learned potentials"}, "ground_state": {"method": "r²SCAN", "program": "dft", "energy_above_hull_meV_per_atom": 5}, "notes_on_the_results": {"notes": ["By their coarse meshes of k-points, the list's energies can be several meV off.", "The polarisation is averaged over about 0.1 eV, and is negative since it favours the minority spin.", "DFT often gives a metal weak moments that the real one lacks, so this one's may not be real.", "This is the lowest state found from 12 collinear starts. The list's distances and energies, per magnetic atom, are from rougher runs with fewer k-points, on the structure relaxed from parallel spins. With the full k-points, and relaxed only where that promised a gain, the best other state lies 5.7 meV per magnetic atom higher. Most of the moment lies outside the spheres of the atoms that count as magnetic, so these energies aren't couplings between those atoms' spins. The atoms that count as magnetic here are 1/10 of the Sc."]}}